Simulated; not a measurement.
{"formula": "Sc7Fe2Se2", "space_group": "Imm2", "property": "magnetic ground state among collinear orders", "method": {"name": "r²SCAN", "program": "dft", "known_error": "On metals of V to Ni other than oxides and halides in our tests, it told rightly whether a magnet has a net moment or is an antiferromagnet in 82 of 96, made strong magnets' net moments 14% too large on average, and gave moments to 13 of 22 that have no magnetic order. Its competing phases and elements may have used any of our builds. Put on one zero, their energies agreed within 0.13 meV per atom in nine of ten, but about one magnetic run in fifty ended in another state."}, "notes": ["The moments are spins alone, and a site's is that within a sphere whose radius is about 0.4 of its atom's shortest bond.", "A label such as Sc1 counts that element's sites, in the structure's order.", "Plain r²SCAN's moments in the antiferromagnetic metals that we tested were about right where the measured ones are large, but 1 to 2 μB too high where those are about 2 μB or less. Plain r²SCAN also gives moments, small or large, to many metals that have no magnetic order."], "caution": "Some of these results are doubtful; see the notes after them.", "structure": {"cell": {"a": 3.658, "b": 14.051, "c": 8.565}, "sites": [["Sc", "2a", 0, 0, 0], ["Sc", "4d", 0, 0.1275, 0.4063], ["Sc", "4d", 0, 0.3143, 0.627], ["Sc", "4d", 0, 0.3587, 0.2487], ["Fe", "4d", 0, 0.233, 0.9294], ["Se", "2a", 0, 0, 0.6567], ["Se", "2b", 0, 0.5, 0.7521]], "relaxed_in": "r²SCAN", "starting_structure": "a guess, made by putting other elements into a known structure and scaling its cell"}, "values": {"magnetic_order": "antiferromagnetic", "kind_of_order_is_decided_in_this_method": true, "net_moment_μB_per_formula_unit": 0.0, "site_moments_μB": {"Sc1": [0.23, -0.23], "Sc2": [0.36, -0.36], "Sc4": [0.13, -0.13], "Fe": [2.17, -2.17]}, "list_of_orders": [{"order": "parallel spins", "energy_meV_per_magnetic_atom": 0}, {"order": "the ground state's order (spins opposed in none of the Fe–Fe pairs at 3.65 Å, all at 4.73 Å and none at 6.40 Å)", "energy_meV_per_magnetic_atom": 1.0}, {"order": "spins opposed in none of the Fe–Fe pairs at 3.65 Å, half at 4.73 Å and none at 6.40 Å", "energy_meV_per_magnetic_atom": 4.6}, {"order": "spins opposed in none of the Fe–Fe pairs at 3.65 Å, half at 4.73 Å and all at 6.40 Å", "energy_meV_per_magnetic_atom": 11.1}, {"order": "spins opposed in all of the Fe–Fe pairs at 3.65 Å, half at 4.73 Å and none at 6.40 Å", "energy_meV_per_magnetic_atom": 172}]}, "ground_state": {"method": "r²SCAN", "program": "dft", "energy_above_hull_meV_per_atom": 35}, "notes_on_the_results": {"notes": ["By their coarse meshes of k-points, the list's energies can be several meV off.", "Spins are parallel out to 3.66 Å, and opposed in all of the Fe–Fe pairs at 4.68 Å and in none at 6.55 Å. The spins form alternating (001) layers, 4.3 Å apart. The pairs that Se bridges at over 140° are Sc–Se–Sc at 5.39 Å (140°), all parallel.", "This is the lowest state found from 17 collinear starts. The list's distances and energies, per Fe, are from rougher runs with fewer k-points, on the structure relaxed from parallel spins. With the two compared states relaxed and with the full k-points, this state lies 6.5 meV per Fe below parallel spins. The list leaves out further states, from +16.1 up."]}}